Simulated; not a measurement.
{"material": "Pm-3m LaMg(111) on R-3c IrF₃(0001)", "family": "metals on semiconductors and insulators", "design": {"substrate": "IrF3", "film": "LaMg", "fit": 1}, "method": "Our DFT code. r²SCAN+rVV10 with PAW at 480 eV and a dipole correction, on two stoichiometric slabs that meet at one interface, in vacuum. A metal's slab is about 12 Å thick, and another's about 18 to 22 Å, or less in the densest crystals. The learned potential PET-MAD, with D3, thins the strained film, relaxes each slab's far face, and searches the placings of a few stored endings. It moves a magnetic metal, and some other magnets, only as a whole, and those thin as a usual metal does. For up to three pairs of endings, DFT then relaxes up to 6 Å on each side of the interface, with the rest of the film rigid, and the same atoms of each slab alone. The values are those of the pair with the highest work of separation less the cost of its two cuts, which is the potential's less what the bare slabs gain in DFT. Band edges are the unstrained bulk crystals' in HSE06, plus spin–orbit shifts from r²SCAN in VASP where an element is as heavy as Cu (in a magnet, only with Se, Br, Te or I). They are lined up by the atoms' potentials in each slab's middle, and followed to the interface along any field there. Where a metal's carriers enter r²SCAN's own bands, they are read just behind the relaxed atoms. The crystals were relaxed once beforehand in VASP's r²SCAN+rVV10, and PET-MAD ranked their faces.", "check_against_measurements": {"summary": "The barriers were compared with published measurements on 249 pairs, whatever face was measured and with a pair's two barriers related by its measured gap, and were 0.45 eV off for electrons and 0.53 for holes (root mean square), with the largest misses on wide gaps. Their differences between two substrates under one metal beat predicting none, though for electrons only narrowly without the gaps of over 5 eV, but those between two metals on one substrate didn't: they were 0.44 eV off against 0.38, though 70% of those measured at 0.2 eV or more had the right sign. The works were compared with those of 62 pairs, mostly from liquid drops on ceramics or glass and then raised by 28% (the median by which the solid metals' calculated surface energies exceed their liquids' measured surface tensions), and were 0.76 J/m² too high on average, most of all on nitrides, SiC and diamond, and their differences were worse than predicting none (1.04 against 0.54 J/m²). The dipole is unchecked. Where two metals' barriers were calculated to differ by 0.65 eV or more, the measured difference was typically a third of that, so a ranking of metals is the calculation's, and may not hold in real contacts. The 25 electron barriers that were calculated at 0.6 eV or less, with 1.5 eV or more for holes, were 0.5 eV too low on average. About a fifth of the library was added after this comparison: most of its magnets, ordered alloys and semimetals, every crystal of over 24 atoms, and those with Pr, Nd or a noble gas. Eleven electron barriers with those metals, seven of them Cr's, were then 0.77 eV off, or 0.43 without Cr on BN, which was 2.2 eV too low. Three more were stopped unfinished.", "properties": {"electron barrier": {"bar": "missed, with an error in a change of substrate of 0.63 eV, against a bar of 0.40 and 1.31 for predicting no change", "least_change_taken_as_resolved": "0.65 eV"}, "hole barrier": {"bar": "missed, with an error in a change of substrate of 0.80 eV, against a bar of 0.40 and 1.71 for predicting no change", "least_change_taken_as_resolved": "0.8 eV"}}, "failed": {"a barrier's change between two metals on one substrate": "an error of 0.44 eV, against a bar of 0.40 and 0.38 for predicting no change", "work of separation": "an error in a change of 1.04 J/m², against a bar of 0.45 and 0.54 for predicting no change"}}, "known_limit": "Against measurements of liquid metals on crystals with a gap, this method's works of separation did worse than predicting no change. They are those of ideal, clean faces, and can be many times the measured ones, above all on diamond, SiC and nitrides. Our DFT code often warns that a k-mesh, which is shifted off Γ, lacks the crystal's symmetry. For 107 bulk crystals with that warning, the HSE06 gaps were within 0.1 eV of VASP's. Its effect on the slabs is untested.", "no_result": "In the learned potential PET-MAD the two crystals' atoms mix at once, so the search found no abrupt interface.", "run_times": ["r²SCAN+rVV10 potentials and edges of a bulk crystal in our DFT code (8 atoms): 5 s on 16 vCPUs (AMD EPYC).", "HSE06 band edges of a bulk crystal in our DFT code (8 atoms): 9 s on 16 vCPUs (AMD EPYC)."]}